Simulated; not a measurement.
{"series": "Adsorption of Zr(NMe2)4 on Si(111)", "what_changes": "how the surface is ended", "about": "These values are gathered from the members' own records, and the series may have further members that aren't given here. A pair of members is compared in the methods that have both. The methods disagree on it if two put it in opposite orders, each by more than any stated margin, and it's otherwise too close to tell if one is within that margin. Signs are counted likewise. A percentage is null where the mean size is within the margin. Agreement between methods doesn't show that they're right.", "quantities": [{"quantity": "adsorption energy, in eV", "methods_and_checks": ["Plane-wave PAW DFT, with one adsorbate in a periodic slab's cell. A learned potential proposed the poses, r²SCAN+rVV10 relaxed the best, and the other functionals took its lowest structure, which they relaxed again on metals and left as it was elsewhere, so another form may be lower in them. Each value is for the lowest structure found in which the adsorbate stays whole, counted from the clean slab and the free adsorbate, and is negative for binding. A member that reacted in every start, or in effect in its lowest structure, is missing. Reactions weren't searched for and no barrier was calculated, so a member with no remark on a lower product may be only metastable too. Members can also differ in their cell, as each one's coverage shows, and unlike surfaces in their slab's thickness and in how fully they're ended."], "members": [{"member": "Si(111), with one CH₃ on each top Si atom", "note": "0.9 per nm²; no bond to the surface; its class is unchecked against measurements", "r²SCAN+rVV10": -0.59, "rev-vdW-DF2": -0.5, "RPBE-D3": -0.54, "HSE06-D3": -0.61, "ωB97M-V": -0.67}, {"member": "Si(111), with one Cl on each top Si atom", "note": "0.9 per nm²; no bond to the surface; its class is unchecked against measurements; its own record has a doubt", "r²SCAN+rVV10": -0.63, "rev-vdW-DF2": -0.58, "RPBE-D3": -0.62, "HSE06-D3": -0.68}, {"member": "Si(111), with one H on each top Si atom", "note": "0.9 per nm²; no bond to the surface; its class is unchecked against measurements", "r²SCAN+rVV10": -0.59, "rev-vdW-DF2": -0.59, "RPBE-D3": -0.62, "HSE06-D3": -0.78, "ωB97M-V": -0.73}], "agreement": {"margin": 0.05, "all methods": {"on_each_member's_sign": {"agree": 3, "disagree": 0}, "on_each_pair's_order": {"agree": 0, "disagree": 0, "too_close_to_tell": 3}}, "rev-vdW-DF2 against r²SCAN+rVV10": {"on_each_member's_sign": {"agree": 3, "disagree": 0}, "on_each_pair's_order": {"agree": 0, "disagree": 0, "too_close_to_tell": 3}, "mean_difference": 0.0467, "mean_absolute_difference_as_percent_of_the_mean_size": 7.7, "mean_absolute_difference_in_changes_between_members_as_percent_of_their_mean_size": null}, "RPBE-D3 against r²SCAN+rVV10": {"on_each_member's_sign": {"agree": 3, "disagree": 0}, "on_each_pair's_order": {"agree": 0, "disagree": 0, "too_close_to_tell": 3}, "mean_difference": 0.01, "mean_absolute_difference_as_percent_of_the_mean_size": 5.0, "mean_absolute_difference_in_changes_between_members_as_percent_of_their_mean_size": null}, "HSE06-D3 against r²SCAN+rVV10": {"on_each_member's_sign": {"agree": 3, "disagree": 0}, "on_each_pair's_order": {"agree": 0, "disagree": 0, "too_close_to_tell": 3}, "mean_difference": -0.0867, "mean_absolute_difference_as_percent_of_the_mean_size": 14.4, "mean_absolute_difference_in_changes_between_members_as_percent_of_their_mean_size": null}, "ωB97M-V against r²SCAN+rVV10": {"on_each_member's_sign": {"agree": 2, "disagree": 0}, "on_each_pair's_order": {"agree": 0, "disagree": 0, "too_close_to_tell": 1}, "mean_difference": -0.11, "mean_absolute_difference_as_percent_of_the_mean_size": 18.6, "mean_absolute_difference_in_changes_between_members_as_percent_of_their_mean_size": null}}}]}